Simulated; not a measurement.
{"formula": "Ac(NO3)(OH)2", "space_group": "P2_1", "property": "Bader charges", "method": {"name": "r²SCAN+rVV10, with Bader's analysis of the density", "program": "our DFT code", "known_error": "In our tests on over 100 crystals, our DFT code's and VASP's mean charges of an element differed by 0.01 e in the median, and by about 0.3 e at most, in perchlorates, where our DFT code's match a calculation with all the electrons."}, "notes": ["Sites are numbered by element in the order of the structure's list, and are given only where an element's atoms differ by 0.05 e or more.", "A Bader charge is not an oxidation state: in a salt it's usually smaller, and in an alloy it also counts how the atoms share the space.", "Our own script averages the atoms' charges, and gives any maximum of the density on a bond between two like atoms of a non-metal or metalloid to those atoms.", "The values leave out spin–orbit coupling.", "The remaining notes are on the crystal's structure and ground state.", "The gap in r²SCAN+rVV10 is typically 20 to 30% too narrow, by our tests."], "values": {"mean_charges_e": {"Ac": 2.39, "N": 0.9, "H": 0.59, "O": -0.9}, "charges_of_unlike_sites_e": {"O1": -1.36, "O2": -0.59, "O3": -0.55, "O4": -0.64, "O5": -1.35}, "mean_basin_volumes_Å3": {"Ac": 21.0, "N": 5.3, "H": 2.1, "O": 14.1}}, "structure": {"cell": {"a": 6.366, "b": 4.165, "c": 7.88, "beta": 104.79}, "sites": [["Ac", "2a", 0.2094, 0, 0.3836], ["N", "2a", 0.2698, 0.411, 0.0426], ["H", "2a", 0.149, -0.002, 0.7658], ["H", "2a", 0.3488, 0.4828, 0.6819], ["O", "2a", 0.0493, 0.9997, 0.6502], ["O", "2a", 0.1586, 0.1585, 0.0304], ["O", "2a", 0.2936, 0.5502, 0.9109], ["O", "2a", 0.3562, 0.5186, 0.1947], ["O", "2a", 0.3803, 0.4956, 0.5683]], "relaxed_in": "r²SCAN+rVV10", "starting_structure": "a guess, made by putting other elements into another crystal's structure, and relaxing or resizing it with learned potentials"}, "ground_state": {"method": "r²SCAN+rVV10", "program": "our DFT code", "energy_above_hull_meV_per_atom": 0, "magnetic_order": "none"}, "run_times": {"this_property": ["Our DFT code, r²SCAN+rVV10 single point with Bader charges (18 atoms, 180 k-points): 33 s on 16 vCPUs (Intel Xeon)."]}}